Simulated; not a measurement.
{"series": "Thermal ALD from Co(CO)3(NO) and SiH3N(CH3)2", "what_changes": "the film or its face", "about": "These values are gathered from the members' own records, and the series may have further members that aren't given here. A pair of members is compared in the methods that have both. The methods disagree on it if two put it in opposite orders, each by more than any stated margin, and it's otherwise too close to tell if one is within that margin. Signs are counted likewise. A percentage is null where the mean size is within the margin. Agreement between methods doesn't show that they're right.", "quantities": [{"quantity": "the width of the film's window of self-limited growth up to 400 °C, in K (25 for each temperature in it)", "methods_and_checks": ["Our own mean-field simulations of thermal ALD on one face of the film, every 25 °C from 50 to 650 °C, with rate constants from plane-wave DFT: rev-vdW-DF2's structures and vibrations, and each functional's single points. Doses are 10 Pa of the precursor for 2 s and 100 Pa of each co-reactant for 10 s. optB88-vdW is close kin to rev-vdW-DF2, and RPBE has no dispersion, which can give a molecule a false barrier to landing. The model has only the film's own surface and buries free carbon only where a quantity says so, so it can miss the decomposition that ends a real window. It assumes that by-products never return, so that an uphill cycle can run, that a dose of Si or B limits itself, and that just one layer of a compound film can react in a cycle, and mixes freely. It also assumes that H and a co-reactant's own species don't crowd the precursor's, though in DFT's layers they do. Many windows rest on that, so a note gives rev-vdW-DF2's value with shared crowding where it differs. Each cycle has its own list of steps, whose choice can change a carbon-bearing precursor's growth hundreds of times, and decide whether there is any. A full layer can jam, since a step's products need their whole size in it, which can give a false lack of growth. Growth can be very sensitive to those sizes: making one residue 7% smaller cut one cycle's a hundredfold, and giving fragments that differ only in H their own sizes, in place of one, moved some onsets by over 200 K, in several functionals alike. Growth counts as the film's where it's near its composition, the precursor doesn't go on depositing with its residues, and no one foreign solid stays favoured, with over one atom a nm² of its foreign elements on the face, through all the doses (in unlimited growth, the precursor's) of the last cycle, or of most of the last ones where they swing. One usually is after some dose, so a real film may be impure. Growth doesn't count as self-limited where a longer dose of the precursor, or of a co-reactant with Al or Zn, was found to raise the deposit steeply, to several layers. All four functionals put every checked deposition from a halide, a carbonyl or RuO4 too far uphill, by about half of its enthalpy's mean size, so a lack of growth, or etching, may be false even where they agree. This model missed our pass mark against published processes (70% of each outcome right, and temperatures within 50 K, better than guessing their median and 75% in order). So did an earlier version, whose cases guided its changes. It ran at its own doses, on flat faces, and is fitted to no case, but wasn't built blind to any. Growth counted, self-limited or not, at any temperature that the paper tried, unless one foreign solid stayed favoured. The figures are rev-vdW-DF2's. Its new cases are too few for a pass. Of 6 processes that grew the metal, it grew it in 3, but all of those are just old cases with one more dose. In 6 that grew an oxide or a nitride, it grew no metal, but nothing else either. For 7 precursors, its temperatures of decomposition were a mean 219 K from the published ones (42% of the absolute temperature; +162 K with its sign), or 120 K (23%; +40 K) if their carbon can become graphite, against 85 K for guessing their median. Many of the published ones are only upper bounds, and one is disputed. On the old cases, which are no test of the changes, it grew the metal in 19 of the 24 that did (RPBE in 4, and rev-vdW-DF2 in 2 if every adsorbate crowds every other), and wrongly in 3 of the 11 that didn't. It was off by 78 K (16%; +58 K) in 18 lowest reported temperatures of growth, against 47 K for guessing, and by 267 K (50%; +255 K) in 8 of decomposition, or 126 K (24%; +37 K) with graphite, against 86 K. Temperatures outside 50 to 650 °C count as those ends, and without graphite 9 of the 15 precursors didn't decompose below 650 °C. Most of the processes that grew the metal burn the ligands of Ru, Rh or Ir, and none confirms the model's growth from a chloride, or of a silicide or an aluminide. The model also missed our pass mark on published processes for Co, Cu, Ni, Pt, W and four nitrides, with no silicide or aluminide among them. They were listed beforehand, but the model was then changed after runs on closely related cycles, and a few weren't calculated. In rev-vdW-DF2 it grew the metal in 13 of 15 that did (7 if every adsorbate crowds every other, and 4 in RPBE), though two of those were only a Cu precursor's own decomposition. The count stayed at 13 until more of nitrogen's steps were added, which made it 14, but that came after these results had been seen, so the gain is no test. It grew the metal in just 2 of 12 more that had been set aside as poorer tests. It grew a conducting nitride in 2 of 10 that did, and only from 450 °C. Of 28 that gave an oxide, another nitride or nothing, it wrongly grew the conductor in 11 (4 with that crowding), and nothing in 14. With O₂ or O₃ as the only co-reactant, all 12 processes of Co, Cu, Ni and W really gave oxides, but it gave the metal in 7. It was off by a mean 122 K (23% of the absolute temperature; +89 K with its sign) in 11 lowest reported temperatures of growth, most of all on the nitrides, against 79 K for guessing their median. In 11 temperatures of decomposition, many only bounds and none on Cu or Ni, it was off by 264 K (51%; +264 K), or 135 K (26%; +84 K) with graphite, against 66 K. Those figures count as 650 °C the 2 that didn't grow below that, and the 7 that didn't decompose (1 with graphite)."], "members": [{"member": "CoSi(100)", "note": "Any metal from the precursor by itself grows at this compound face's rates, though it would soon cover the face, so such growth may be false. The precursor's carbon has no sink in the model's main runs, so any that stays shuts the face, and limits the growth by assumption. A lack of deposition by the precursor alone, or a window's upper end, is therefore no sign that it's stable. In the other limit, if its carbon can also become graphite with no barrier, which may be too easy, the precursor alone first goes on depositing at 200 °C in rev-vdW-DF2. Only bare C atoms and chains become graphite, so any other fragments can jam the face, and delay that by over 100 K. Growth counts as self-limited at 225 to 325 and 400 to 600 °C in RPBE, though it's unlimited at a lower temperature. Only thresholds tell the two apart, so it may still rise in step with the dose. Growth counts as self-limited at 275 to 300 °C in r²SCAN+rVV10, but may not be saturated, since at up to 100 K less the deposit rises steeply with a longer dose. At 200 °C in rev-vdW-DF2; 200 and 250 °C in r²SCAN+rVV10 the cycles don't settle, but swing, and their mean is given. Such swings need the model's uniform layer, and may not be real. Near or below the simulated amounts of O*, DFT's layers rebuild the face or react, so their saturation is unsure, and a real face may go on reacting.", "rev-vdW-DF2": 0.0, "r²SCAN+rVV10": 0.0, "optB88-vdW": 0.0, "RPBE": 0.0}, {"member": "CoSi₂(110)", "note": "The precursor's carbon has no sink in the model's main runs, so any that stays shuts the face, and limits the growth by assumption. A lack of deposition by the precursor alone, or a window's upper end, is therefore no sign that it's stable. In the other limit, if its carbon can also become graphite with no barrier, which may be too easy, the precursor alone still stops up to 650 °C in rev-vdW-DF2. Other residues, or fragments that don't reach bare C, can still shut the face, so that is no sign of stability either. Near or below the simulated amounts of N* and O*, DFT's layers rebuild the face or react, so their saturation is unsure, and a real face may go on reacting.", "rev-vdW-DF2": 0.0, "r²SCAN+rVV10": 0.0, "optB88-vdW": 0.0, "RPBE": 0.0}, {"member": "CoSi₂(111)", "note": "The precursor's carbon has no sink in the model's main runs, so any that stays shuts the face, and limits the growth by assumption. A lack of deposition by the precursor alone, or a window's upper end, is therefore no sign that it's stable. In the other limit, if its carbon can also become graphite with no barrier, which may be too easy, the precursor alone still stops up to 650 °C in rev-vdW-DF2. Other residues, or fragments that don't reach bare C, can still shut the face, so that is no sign of stability either. Near or below the simulated amounts of O*, DFT's layers rebuild the face or react, so their saturation is unsure, and a real face may go on reacting.", "rev-vdW-DF2": 0.0, "r²SCAN+rVV10": 0.0, "optB88-vdW": 0.0, "RPBE": 0.0}], "agreement": {"margin": 25.0, "all methods but RPBE": {"on_each_member's_sign": {"agree": 0, "disagree": 0, "too_close_to_tell": 3}, "on_each_pair's_order": {"agree": 0, "disagree": 0, "too_close_to_tell": 3}}, "all methods": {"on_each_member's_sign": {"agree": 0, "disagree": 0, "too_close_to_tell": 3}, "on_each_pair's_order": {"agree": 0, "disagree": 0, "too_close_to_tell": 3}}, "r²SCAN+rVV10 against rev-vdW-DF2": {"on_each_member's_sign": {"agree": 0, "disagree": 0, "too_close_to_tell": 3}, "on_each_pair's_order": {"agree": 0, "disagree": 0, "too_close_to_tell": 3}, "mean_difference": 0.0, "mean_absolute_difference_as_percent_of_the_mean_size": null, "mean_absolute_difference_in_changes_between_members_as_percent_of_their_mean_size": null}, "optB88-vdW against rev-vdW-DF2": {"on_each_member's_sign": {"agree": 0, "disagree": 0, "too_close_to_tell": 3}, "on_each_pair's_order": {"agree": 0, "disagree": 0, "too_close_to_tell": 3}, "mean_difference": 0.0, "mean_absolute_difference_as_percent_of_the_mean_size": null, "mean_absolute_difference_in_changes_between_members_as_percent_of_their_mean_size": null}, "RPBE against rev-vdW-DF2": {"on_each_member's_sign": {"agree": 0, "disagree": 0, "too_close_to_tell": 3}, "on_each_pair's_order": {"agree": 0, "disagree": 0, "too_close_to_tell": 3}, "mean_difference": 0.0, "mean_absolute_difference_as_percent_of_the_mean_size": null, "mean_absolute_difference_in_changes_between_members_as_percent_of_their_mean_size": null}}}]}